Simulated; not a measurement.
{"series": "Mo at the grain boundaries of Ru (hcp)", "what_changes": "the boundary", "about": "These values are gathered from the members' own records, and the series may have further members that aren't given here. A pair of members is compared in the methods that have both. The methods disagree on it if two put it in opposite orders, each by more than any stated margin, and it's otherwise too close to tell if one is within that margin. Signs are counted likewise. A percentage is null where the mean size is within the margin. Agreement between methods doesn't show that they're right.", "quantities": [{"quantity": "segregation energy, in eV: the guest's lowest form at the boundary less its lowest in the bulk, so negative where it's bound", "methods_and_checks": ["r²SCAN relaxations, from a learned potential's search, with the other methods as single points on those structures, scaled to their own lattices. They're at 0 K, with one guest in a small periodic cell. In our tests on 14 cases in metals, twice the area moved the lowest segregation energy by 0.04 eV on average (6% of the mean size, and at most 0.20 eV), and the change in the work of separation by 0.05 eV on average (5% of the mean size, and at most 0.39 eV). Harder searches on other potentials found a form over 0.05 eV lower, in the bulk or at the boundary, in none of 40 random cases, and on the faces in 1 of 40. This sort missed its lab check, of segregation energies in metals. Differences between guests' enthalpies in one metal were off by 0.43 eV, or 139% of their measured size. The median of three of our higher-energy boundaries stood for a polycrystal. Ours is the lowest site's energy at 0 K, while a measurement is made hot, and averages over many sites."], "members": [{"member": "Σ13 (31-40)[0001] symmetric tilt boundary", "r²SCAN": -0.38, "PBEsol": -0.44, "RPBE": -0.34}, {"member": "(10-11)[1-210] symmetric tilt boundary", "r²SCAN": -0.23, "PBEsol": -0.24, "RPBE": -0.21}, {"member": "(11-22)[1-100] symmetric tilt boundary", "r²SCAN": -0.15, "PBEsol": -0.17, "RPBE": -0.14}, {"member": "(10-13)[1-210] symmetric tilt boundary", "r²SCAN": -0.27, "PBEsol": -0.28, "RPBE": -0.23}, {"member": "(10-12)[1-210] symmetric tilt boundary", "r²SCAN": -0.26, "PBEsol": -0.28, "RPBE": -0.23}, {"member": "(11-21)[1-100] symmetric tilt boundary", "r²SCAN": -0.19, "PBEsol": -0.18, "RPBE": -0.16}, {"member": "(20-21)[1-210] symmetric tilt boundary", "r²SCAN": -0.21, "PBEsol": -0.22, "RPBE": -0.19}, {"member": "Σ7 (0001) twist boundary", "r²SCAN": -0.14, "PBEsol": -0.14, "RPBE": -0.12}, {"member": "Σ7 (21-30)[0001] symmetric tilt boundary", "r²SCAN": -0.41, "PBEsol": -0.47, "RPBE": -0.36}, {"member": "(11-23)[1-100] symmetric tilt boundary", "r²SCAN": -0.34, "PBEsol": -0.38, "RPBE": -0.3}, {"member": "(21-31) twin boundary", "r²SCAN": -0.33, "PBEsol": -0.33, "RPBE": -0.28}, {"member": "(11-24)[1-100] symmetric tilt boundary", "r²SCAN": -0.16, "PBEsol": -0.17, "RPBE": -0.13}], "agreement": {"margin": 0.05, "all methods": {"on_each_member's_sign": {"agree": 12, "disagree": 0}, "on_each_pair's_order": {"agree": 44, "disagree": 0, "too_close_to_tell": 22}}, "PBEsol against r²SCAN": {"on_each_member's_sign": {"agree": 12, "disagree": 0}, "on_each_pair's_order": {"agree": 45, "disagree": 0, "too_close_to_tell": 21}, "mean_difference": -0.0192, "mean_absolute_difference_as_percent_of_the_mean_size": 8.1, "mean_absolute_difference_in_changes_between_members_as_percent_of_their_mean_size": 23.2}, "RPBE against r²SCAN": {"on_each_member's_sign": {"agree": 12, "disagree": 0}, "on_each_pair's_order": {"agree": 44, "disagree": 0, "too_close_to_tell": 22}, "mean_difference": 0.0317, "mean_absolute_difference_as_percent_of_the_mean_size": 12.4, "mean_absolute_difference_in_changes_between_members_as_percent_of_their_mean_size": 13.6}}}, {"quantity": "change in the ideal work of separation, in eV for each guest, when the boundary is parted into two free faces, with the guest in its lowest form on or just under either face", "methods_and_checks": ["r²SCAN relaxations, from a learned potential's search, with the other methods as single points on those structures, scaled to their own lattices. They're at 0 K, with one guest in a small periodic cell. In our tests on 14 cases in metals, twice the area moved the lowest segregation energy by 0.04 eV on average (6% of the mean size, and at most 0.20 eV), and the change in the work of separation by 0.05 eV on average (5% of the mean size, and at most 0.39 eV). Harder searches on other potentials found a form over 0.05 eV lower, in the bulk or at the boundary, in none of 40 random cases, and on the faces in 1 of 40. This sort passed its lab check, of the sign of a guest's effect on cohesion in metals. Most of those measurements are loose, and the size of the change is unchecked."], "members": [{"member": "Σ13 (31-40)[0001] symmetric tilt boundary", "note": "In r²SCAN and RPBE, on the faces, the cell without the guest is magnetic, which may be an artefact.", "r²SCAN": 0.05, "PBEsol": 0.07, "RPBE": -0.01}, {"member": "(10-11)[1-210] symmetric tilt boundary", "r²SCAN": -0.06, "PBEsol": -0.04, "RPBE": -0.06}, {"member": "(11-22)[1-100] symmetric tilt boundary", "note": "In r²SCAN, on the faces, the cell without the guest is magnetic, which may be an artefact.", "r²SCAN": -0.12, "PBEsol": -0.11, "RPBE": -0.12}, {"member": "(10-13)[1-210] symmetric tilt boundary", "note": "In r²SCAN, on the faces, the cell without the guest is magnetic, which may be an artefact.", "r²SCAN": 0.02, "PBEsol": 0.03, "RPBE": 0.02}, {"member": "(10-12)[1-210] symmetric tilt boundary", "r²SCAN": -0.1, "PBEsol": -0.05, "RPBE": -0.1}, {"member": "(11-21)[1-100] symmetric tilt boundary", "note": "In r²SCAN, on the faces, the cell without the guest is magnetic, which may be an artefact.", "r²SCAN": -0.11, "PBEsol": -0.14, "RPBE": -0.13}, {"member": "(20-21)[1-210] symmetric tilt boundary", "note": "In r²SCAN, on the faces, the cell without the guest is magnetic, which may be an artefact.", "r²SCAN": -0.18, "PBEsol": -0.15, "RPBE": -0.18}, {"member": "Σ7 (0001) twist boundary", "r²SCAN": -0.25, "PBEsol": -0.22, "RPBE": -0.23}, {"member": "Σ7 (21-30)[0001] symmetric tilt boundary", "note": "In r²SCAN, PBEsol and RPBE, on the faces, the cell without the guest is magnetic, which may be an artefact.", "r²SCAN": 0.1, "PBEsol": 0.03, "RPBE": 0.02}, {"member": "(11-23)[1-100] symmetric tilt boundary", "note": "In r²SCAN, on the faces, the cell without the guest is magnetic, which may be an artefact.", "r²SCAN": 0.05, "PBEsol": 0.06, "RPBE": 0.03}, {"member": "(21-31) twin boundary", "note": "In r²SCAN, on the faces, the cell without the guest is magnetic, which may be an artefact.", "r²SCAN": 0.0, "PBEsol": -0.03, "RPBE": -0.06}, {"member": "(11-24)[1-100] symmetric tilt boundary", "note": "In r²SCAN, on the faces, the cell without the guest is magnetic, which may be an artefact.", "r²SCAN": -0.07, "PBEsol": -0.08, "RPBE": -0.1}], "agreement": {"margin": 0.05, "all methods": {"on_each_member's_sign": {"agree": 5, "disagree": 0, "too_close_to_tell": 7}, "on_each_pair's_order": {"agree": 41, "disagree": 0, "too_close_to_tell": 25}}, "PBEsol against r²SCAN": {"on_each_member's_sign": {"agree": 5, "disagree": 0, "too_close_to_tell": 7}, "on_each_pair's_order": {"agree": 43, "disagree": 0, "too_close_to_tell": 23}, "mean_difference": 0.00333, "mean_absolute_difference_as_percent_of_the_mean_size": 28.8, "mean_absolute_difference_in_changes_between_members_as_percent_of_their_mean_size": 30.5}, "RPBE against r²SCAN": {"on_each_member's_sign": {"agree": 7, "disagree": 0, "too_close_to_tell": 5}, "on_each_pair's_order": {"agree": 42, "disagree": 0, "too_close_to_tell": 24}, "mean_difference": -0.0208, "mean_absolute_difference_as_percent_of_the_mean_size": 26.1, "mean_absolute_difference_in_changes_between_members_as_percent_of_their_mean_size": 28.4}}}]}